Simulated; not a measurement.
{"formula": "Mn5Ge3B", "space_group": "P6_3/mcm", "property": "magnetic ground state among collinear orders", "method": {"name": "r²SCAN", "program": "dft", "known_error": "On metals of V to Ni other than oxides and halides in our tests, it told rightly whether a magnet has a net moment or is an antiferromagnet in 82 of 96, made strong magnets' net moments 14% too large on average, and gave moments to 13 of 22 that have no magnetic order. Its competing phases and elements may have used any of our builds. Put on one zero, their energies agreed within 0.13 meV per atom in nine of ten, but about one magnetic run in fifty ended in another state."}, "notes": ["The moments are spins alone, and a site's is that within a sphere whose radius is about 0.4 of its atom's shortest bond.", "A label such as Mn1 counts that element's sites, in the structure's order.", "Moments that are too large can reverse the polarisation's sign, as they do in iron.", "In our tests r²SCAN made most magnetic metals' net moments too large, a few by over half. A weak moment can be several times too large, and even a large one may not be real."], "caution": "Some of these results are doubtful; see the notes after them.", "values": {"magnetic_order": "ferromagnetic", "kind_of_order_is_decided_in_this_method": true, "net_moment_μB_per_formula_unit": 13.19, "magnetisation_T": 1.38, "site_moments_μB": {"Mn1": 2.65, "Mn2": 2.8, "Ge": -0.17, "B": -0.28}, "spin_polarisation_at_fermi_level_percent": -23, "list_of_orders": [{"order": "parallel spins", "energy_meV_per_magnetic_atom": 0}, {"order": "spins opposed in none of the Mn1–Mn1 pairs at 2.48 Å, none of the Mn2–Mn2 pairs at 2.97 Å, none at 3.02 Å and 1/3 of the Mn1–Mn2 pairs at 3.07 Å", "energy_meV_per_magnetic_atom": 40}, {"order": "spins opposed in none of the Mn1–Mn1 pairs at 2.48 Å, none of the Mn2–Mn2 pairs at 2.97 Å, none at 3.02 Å and all of the Mn1–Mn2 pairs at 3.07 Å", "energy_meV_per_magnetic_atom": 84}, {"order": "spins opposed in all of the Mn1–Mn1 pairs at 2.48 Å, none of the Mn2–Mn2 pairs at 2.97 Å, none at 3.02 Å and half of the Mn1–Mn2 pairs at 3.07 Å", "energy_meV_per_magnetic_atom": 128}]}, "structure": {"cell": {"a": 7.203, "c": 4.967}, "sites": [["Mn", "4d", "1/3", "2/3", 0], ["Mn", "6g", 0.2382, 0, 0.25], ["Ge", "6g", 0.5979, 0, 0.25], ["B", "2b", 0, 0, 0]], "relaxed_in": "r²SCAN", "starting_structure": "a guess, made by putting other elements into another crystal's structure, and relaxing or resizing it with learned potentials"}, "ground_state": {"method": "r²SCAN", "program": "dft", "energy_above_hull_meV_per_atom": 60}, "notes_on_the_results": {"notes": ["By their coarse meshes of k-points, the list's energies can be several meV off.", "The polarisation is averaged over about 0.1 eV, and is negative since it favours the minority spin.", "This is the lowest state found from 16 collinear starts. The list's distances and energies, per Mn, are from rougher runs with fewer k-points, on the structure relaxed from parallel spins. With the two compared states relaxed and with the full k-points, the best other state lies 29 meV per Mn higher. The list leaves out further states, from +141 up.", "The best other state, which lay at +40 meV per Mn in the rougher runs, has relaxed into a structure that differs from the ground state's by a strain of up to 1.8% and shifts of up to 0.04 Å. A start with parallel spins that is relaxed from there reaches no clearly lower form."]}}